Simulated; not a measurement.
{"series": "Wet etching by H₂PO₄⁻, with 3 further water molecules: Si–OH, with OH or OSiH₃ on the centre", "what_changes": "the number of OSiH₃ groups on the centre", "about": "These values are gathered from the members' own records, and the series may have further members that aren't given here. A pair of members is compared in the methods that have both. The methods disagree on it if two put it in opposite orders, each by more than any stated margin, and it's otherwise too close to tell if one is within that margin. Signs are counted likewise. A percentage is null where the mean size is within the margin. Agreement between methods doesn't show that they're right.", "quantities": [{"quantity": "the free-energy barrier at 25 °C, in kJ/mol, as the largest rise from the separate reactants, their complex or an intermediate", "methods_and_checks": ["Each cluster is a free molecule, whose name gives the bond that breaks after a dash, or as atoms 1 and 2 of its SMILES, and one step's rate isn't a film's etch rate. The functionals' values are def2-TZVPD single points by PySCF 2.15.1, in SMD water unless another continuum is named, on B3LYP-D4's structures, which a learned potential proposed, and with B3LYP-D4's vibrations. Any CCSD(T) is Psi4 1.11's DLPNO, with MP2's correction to the basis limit and ωB97M-V's solvation. The separate reactants are the cluster alone, and the etchant with its waters, each at 1 mol/L but for water, which is pure. Every method's barrier is along the path whose top is the lowest found by ωB97M-V, though it may start from a minimum beside that path, and every method's highest free energy is on that same path, which needn't be the lowest by the other methods. These calculations missed their check against measurements. ωB97M-V's barriers are 13 kJ/mol (17%) off on average for molecules in water, and order 49 of 53 clearly different pairs rightly, but its differences are about as far off as the measured ones are large. Against films' etch rates it's 27 kJ/mol (30%) off for Si, Ge and their compounds, and 44 (54%) too low for metals' oxides. It orders only 24 of 35 clear pairs of films rightly, and wrongly makes nitride faster than silica in dilute HF, and Ge slower than Si in H₂O₂."], "members": [{"member": "Si(OSiH₃)(OH)₂–OH", "note": "Associative.", "ωB97M-V": 47.0}, {"member": "Si(OSiH₃)₂(OH)–OH", "note": "Associative.", "ωB97M-V": 47.0, "PBE0-D3(BJ)": 46.1, "r²SCAN-D4": 42.6, "LC-ωPBE-D3(BJ)": 44.1, "ωB97M-V in C-PCM": 43.1}, {"member": "Si(OSiH₃)₃–OH", "note": "Associative.", "ωB97M-V": 52.1, "PBE0-D3(BJ)": 51.4, "LC-ωPBE-D3(BJ)": 46.7}]}, {"quantity": "the path's highest free energy above the separate reactants at 25 °C, in kJ/mol", "methods_and_checks": ["Each cluster is a free molecule, whose name gives the bond that breaks after a dash, or as atoms 1 and 2 of its SMILES, and one step's rate isn't a film's etch rate. The functionals' values are def2-TZVPD single points by PySCF 2.15.1, in SMD water unless another continuum is named, on B3LYP-D4's structures, which a learned potential proposed, and with B3LYP-D4's vibrations. Any CCSD(T) is Psi4 1.11's DLPNO, with MP2's correction to the basis limit and ωB97M-V's solvation. The separate reactants are the cluster alone, and the etchant with its waters, each at 1 mol/L but for water, which is pure. Every method's barrier is along the path whose top is the lowest found by ωB97M-V, though it may start from a minimum beside that path, and every method's highest free energy is on that same path, which needn't be the lowest by the other methods. These calculations missed their check against measurements. ωB97M-V's barriers are 13 kJ/mol (17%) off on average for molecules in water, and order 49 of 53 clearly different pairs rightly, but its differences are about as far off as the measured ones are large. Against films' etch rates it's 27 kJ/mol (30%) off for Si, Ge and their compounds, and 44 (54%) too low for metals' oxides. It orders only 24 of 35 clear pairs of films rightly, and wrongly makes nitride faster than silica in dilute HF, and Ge slower than Si in H₂O₂."], "members": [{"member": "Si(OSiH₃)(OH)₂–OH", "ωB97M-V": 47.0}, {"member": "Si(OSiH₃)₂(OH)–OH", "ωB97M-V": 47.0, "PBE0-D3(BJ)": 46.1, "r²SCAN-D4": 42.6, "LC-ωPBE-D3(BJ)": 44.1, "ωB97M-V in C-PCM": 43.1}, {"member": "Si(OSiH₃)₃–OH", "ωB97M-V": 52.1, "PBE0-D3(BJ)": 51.4, "LC-ωPBE-D3(BJ)": 46.7}]}]}